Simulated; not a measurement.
{"material": "P6₃/mmc CaIn₂P₂(0001) on P-3m1 La₂O₃(0001)", "family": "junctions of semiconductors and insulators", "design": {"substrate": "La2O3", "film": "CaIn2P2", "fit": 1}, "method": "One abrupt interface between two stoichiometric slabs in vacuum, at 0 K, with the film strained to the substrate. Indices are on the axes of each space group's standard setting. Each crystal was relaxed beforehand in r²SCAN+rVV10 in VASP. The learned potential PET-MAD ranked its faces and endings, and with D3 chose the arrangement, and but for magnetic metals and some other magnets set the film's thinning and inner displacements and each slab's far face, which DFT holds as they are. r²SCAN+rVV10 in our DFT code (PAW, 480 eV, dipole correction) relaxed up to 6 Å on each side of the interface, and the same atoms of each slab alone, for up to three pairs of endings. The values are those of the pair with the highest work of separation less the cost of its two cuts, which is the potential's less what the bare slabs gain in DFT. Band edges are those of the unstrained bulk crystals in HSE06, plus any spin–orbit shift from r²SCAN in VASP, lined up by the atoms' potentials in each slab's middle, and followed to the interface along any field there.", "check_against_measurements": {"summary": "The valence offsets were compared with published measurements on 103 pairs, whatever face was measured, and the conduction offsets on 40, many of them derived from measured gaps. They were 0.91 and 0.93 eV off (root mean square). Half of the valence offsets were within 0.38 eV, but 19 missed by over 1 eV, and the worst by 3.9 eV. Sorted afterwards, those with a face that is said to be made neutral by a partly filled plane, or with a warning of a field, did no better than predicting no change, and those with a gap of over 6 eV were about 1.2 eV off. The work and the dipole are unchecked. About a fifth of the library was added after this comparison: most of its magnets, ordered alloys and semimetals, every crystal of over 24 atoms, and those with Pr, Nd or a noble gas.", "properties": {"valence offset": {"bar": "missed, with a mean error in a change of 0.92 eV, against a bar of 0.35 and 1.76 for predicting no change", "least_change_taken_as_resolved": "0.95 eV"}, "conduction offset": {"bar": "missed, with a mean error in a change of 0.70 eV, against a bar of 0.35 and 1.42 for predicting no change", "least_change_taken_as_resolved": "0.95 eV"}}}, "warnings": ["Nothing tests how far the two crystals would react in time, or whether this interface could be grown. Other faces, endings or oxygen contents can give very different values."], "caution": "Some of these results are doubtful; see the notes after them.", "substrate": {"formula": "La2O3", "space_group": "P-3m1", "lattice_lengths_A": [3.924, 3.924, 6.077], "face": "(0001)", "cells_in_the_ending": 1, "outer_planes_before_relaxing": "O, La at 0.7 Å, O at 2.1 Å", "on_the_relaxed_bare_face": "each element's outermost atom lies at a depth of 0.0 Å for O and 0.6 Å for La", "hse06_gap_eV": 5.27, "r2scan_rvv10_gap_without_spin_orbit_coupling_eV": 4.18, "spin_orbit_coupling_included": true, "bare_ionisation_energy_eV": 6.37, "bare_electron_affinity_eV": 1.09}, "film": {"formula": "CaIn2P2", "space_group": "P6_3/mmc", "lattice_lengths_A": [4.036, 4.036, 17.422], "face": "(0001)", "cells_in_the_ending": 1, "outer_planes_before_relaxing": "In, P at 1.2 Å, Ca at 3.0 Å", "on_the_relaxed_bare_face": "each element's outermost atom lies at a depth of 0.0 Å for In, 1.2 Å for P and 3.0 Å for Ca", "note": "The lattice lengths are the unstrained crystal's, and the bare levels the strained film's.", "hse06_gap_eV": 1.14, "r2scan_rvv10_gap_without_spin_orbit_coupling_eV": 0.86, "spin_orbit_coupling_included": true, "bare_ionisation_energy_eV": 4.29, "bare_electron_affinity_eV": 3.15}, "fit": "1 cell of CaIn₂P₂(0001) on 1 of La₂O₃(0001), with [2-1-10] along [11-20], in 13.3 Å² and 30 atoms; the film is strained by −2.8% and −2.8% in the plane and +1.8% along its normal", "values": {"valence_offset_eV": 2.53, "conduction_offset_eV": -1.6, "work_of_separation_J_per_m2": 0.74, "shortest_distance_across_A": 3.25, "interface_dipole_eV": 0.45, "alignment": "straddling (type I), with the lower conduction edge in CaIn₂P₂ and the higher valence edge in CaIn₂P₂"}, "standard_errors": {}, "definitions": {"valence_offset_eV": "The film's valence edge less the substrate's.", "conduction_offset_eV": "The film's conduction edge less the substrate's.", "work_of_separation_J_per_m2": "The energy to part the interface into two relaxed slabs, with the film still strained.", "shortest_distance_across_A": "The shortest distance between an atom of the substrate and one of the film.", "interface_dipole_eV": "How far joining raises the film's levels against the substrate's, from where a common vacuum level puts them."}, "search": ["the learned potential PET-MAD, with D3's dispersion, relaxed 32 placings, and has a work of separation of 0.81 J/m² for this one", "La₂O₃ ends, before relaxing and in one cell of its face, in O, La at 0.7 Å, O at 2.1 Å", "CaIn₂P₂ ends, before relaxing and in one cell of its face, in In, P at 1.2 Å, Ca at 3.0 Å"], "other_endings": [], "bonding": "shortest distance across 3.25 Å (In–O, the film's atom first); contacts within 1.17 times their covalent radii and 0.7 Å of both atoms' shortest: In–La 22.5 per nm² at 3.68–3.70 Å", "structure": {"cell_A": [[3.924, 0.0, 0.0], [-1.962, 3.398, 0.0], [0.0, 0.0, 56.0]], "symbols": "O La O La O O La O La O O La O La O In P Ca P In In P Ca P In In P Ca P In", "substrate_atoms": 15, "positions_from_the_learned_potential_A": [[-0.0, 2.26, 6.65], [1.96, 1.13, 7.28], [0.0, 0.01, 8.81], [-0.0, 2.26, 10.31], [1.96, 1.13, 10.98], [-0.0, 2.27, 12.75], [1.96, 1.13, 13.4], [0.0, 0.0, 14.89], [-0.0, 2.27, 16.39], [1.96, 1.13, 17.04], [0.0, 2.26, 18.8], [1.96, 1.13, 19.49], [-1.96, 3.4, 20.92], [0.01, 2.27, 22.5], [1.97, 1.14, 22.97], [0.03, 2.29, 49.35], [0.03, 0.02, 48.06], [2.0, 1.16, 46.3], [0.03, 2.29, 44.44], [0.03, 0.02, 43.22], [0.03, 0.02, 40.43], [0.03, 2.28, 39.21], [2.0, 1.15, 37.39], [0.03, 0.02, 35.57], [0.03, 2.28, 34.34], [0.03, 2.29, 31.56], [0.03, 0.02, 30.34], [1.99, 1.15, 28.48], [0.03, 2.28, 26.7], [0.03, 0.02, 25.44]], "relaxed_positions_A": [[-0.0, 2.26, 6.65], [1.96, 1.13, 7.28], [0.0, 0.01, 8.81], [-0.0, 2.26, 10.31], [1.96, 1.13, 10.98], [0.0, 2.27, 12.75], [1.96, 1.13, 13.4], [0.0, 0.0, 14.89], [0.0, 2.27, 16.39], [1.96, 1.13, 17.04], [0.0, 2.27, 18.83], [1.96, 1.13, 19.49], [-1.96, 3.4, 20.97], [0.01, 2.27, 22.48], [1.97, 1.14, 23.04], [0.03, 2.28, 49.25], [0.03, 0.02, 47.96], [1.99, 1.15, 46.2], [0.03, 2.28, 44.34], [0.03, 0.01, 43.12], [0.03, 0.01, 40.34], [0.03, 2.28, 39.11], [1.99, 1.14, 37.29], [0.03, 0.01, 35.47], [0.03, 2.28, 34.25], [0.03, 2.28, 31.47], [0.03, 0.01, 30.24], [1.99, 1.15, 28.43], [0.03, 2.28, 26.6], [0.02, 0.01, 25.39]], "largest_force_eV_per_A": 0.049}, "notes_on_the_results": {"warnings": ["The slab of CaIn₂P₂ carries a field, by which its levels are put 0.20 eV lower at the interface than in its middle. The values are less sure for that.", "Alone, the slab of CaIn₂P₂ has states deep in its gap, as a face that isn't fully reconstructed does. Its bare levels, the dipole and the work may therefore be far from a real surface's, and so may the line-up where the crystals hardly bond.", "The joined cell has next to no gap in r²SCAN, so the offsets depend on how the states there are filled."]}, "run_times": ["structure search with the learned potential PET-MAD and D3 (30 atoms): 85 s on 16 vCPUs (AMD EPYC).", "r²SCAN+rVV10 potentials and edges of a bulk crystal in our DFT code, 2 runs (5 to 10 atoms): 6 to 14 s each on 16 vCPUs (AMD EPYC, Intel Xeon).", "HSE06 band edges of a bulk crystal in our DFT code, 2 runs (5 to 10 atoms): 7 to 13 s each on 16 vCPUs (AMD EPYC, Intel Xeon).", "r²SCAN+rVV10 relaxation of a slab in our DFT code, 3 runs (15 to 30 atoms): 24 to 262 s each on 16 vCPUs (AMD EPYC, Intel Xeon).", "r²SCAN+rVV10 single point of a slab in our DFT code, 3 runs (15 to 30 atoms): 8 to 40 s each on 16 vCPUs (AMD EPYC, Intel Xeon)."]}